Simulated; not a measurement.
{"property": "nucleation of a metal on a surface: a small cluster, flat against heaped", "metal": "Nb", "atoms": 5, "substrate": "α-cristobalite SiO₂(101) with 4.9 single silanols per nm²", "series": ["Nb clusters on α-cristobalite SiO₂(101) with 4.9 single silanols per nm², by the number of atoms", "Clusters of 5 atoms on α-cristobalite SiO₂(101) with 4.9 single silanols per nm², by the metal", "Clusters of 5 Nb atoms, by the substrate"], "slab": "The slab was cut from the bulk crystal, with two sheets of tetrahedra. Its lowest layers are held at the bulk's places, and their cut bonds are capped with H. Its top was annealed with the learned potential PET-MAD-S 1.6, and r²SCAN+rVV10 then chose among several forms. Its cell has 112 atoms.", "method": "Plane-wave PAW DFT, with a dipole correction, a 2×2 k-mesh and 0.03 eV of Gaussian smearing, from which the energies are extrapolated to none. r²SCAN+rVV10 (cutoff 570 eV) chose the structures. PBEsol (510 eV) and rev-vdW-DF2 (510 eV) relaxed those again wherever they give a value, with no wider search. All are on r²SCAN+rVV10's lattice. In the DFT code each final energy had a search for lower electronic states with collinear spins, which doesn't try every magnetic order. There is no spin–orbit, zero-point or thermal term, and no vibrations were calculated. The free atom is in each method's lowest state, which needn't be the real atom's.", "search": "The learned potentials PET-MAD-S v1.6.0 and PET-OMat-S v1.0.0 (with D3) and a third one relaxed 550 random, grown and altered starts, and any that split or came within 4.3 Å of its periodic image was dropped. r²SCAN+rVV10 at 450 eV on a 1×1 k-mesh shifted off Γ began to relax 21 of their low structures, and went on with 9, of which 5 had the full settings. A potential also chose some of the relaxations' steps, but every structure here ends on DFT's own forces (at most 0.06 eV/Å, or 0.08 in the other relaxed methods).", "definitions": "A cluster is heaped if an atom sits on top of others, or stands over 1.2 Å above one and clearly further from the slab, so an upright one counts. Any other is called flat, and can be tilted, puckered or even three-dimensional. Either may be a saddle. One under which a bond of the slab has parted counts apart, as reacted. Reactions, alloying and defects weren't searched for. But for their difference, the energies are of the lower of flat and heaped, and a positive binding is a gain.", "known_errors": "This method missed our own marks against measurements. In r²SCAN+rVV10, dimers' binding on metals had a median error of 47% (0.09 eV; always guessing the measured median gives 34%), too strong in 6 of 14, with the right sign in 10 of 11 changes over 0.1 eV. Lone atoms' binding, nearly all on metals, had a median error of 26% (0.53 eV; always guessing the measured median gives 15%), too strong in 21 of 26, with the right sign in 48 of 62 changes over 0.1 eV. Whether the flat cluster of six is the lower gave the observed wetting in 50 of 59 pairs, and wrongly said 'wets' in 9 and 'does not wet' in 0, while guessing that metals alone are wetted gets 50. No nitride, silica or passivated face was among these. A search of twice the effort from another seed, on 25 random pairs of this sort, ended over 0.1 eV lower for 8 of 129 structures and as much higher for 1 (by at most 1.2 eV, or 11% of that one's binding against free atoms). It found 6 forms that the first hadn't, and missed 3. With a denser mesh (and a metal one layer thicker) or a wider sheet, the binding per atom of 12 clusters of four against free atoms moved by at most 0.09 eV (2%). Heaped less flat moved by at most 0.11 eV (10% of its mean size), but for one case whose new search missed the lowest heap, by 2.0 eV.", "doubts": ["Some of these results are doubtful; see the notes after them."], "note": "Its flat form's atoms differ in height by 1.3 Å, so that form isn't a level layer.", "energies_eV": {"heaped less flat, for the whole cluster (positive if flat is lower)": {"r²SCAN+rVV10": -1.78, "PBEsol": -1.67, "rev-vdW-DF2": -1.76}, "binding per atom, against lone adatoms": {"r²SCAN+rVV10": 2.91, "PBEsol": 3.81, "rev-vdW-DF2": 3.57}, "binding of the last atom, against a lone adatom": {"r²SCAN+rVV10": 4.38, "PBEsol": 5.36, "rev-vdW-DF2": 5.12}, "energy per atom over the bulk metal": {"r²SCAN+rVV10": 2.81, "PBEsol": 2.85, "rev-vdW-DF2": 2.73}, "binding per atom, against free atoms": {"r²SCAN+rVV10": 3.95, "PBEsol": 4.85, "rev-vdW-DF2": 4.61}, "binding against two clusters, of 3 and 2 atoms": {"r²SCAN+rVV10": 4.77, "PBEsol": 4.84, "rev-vdW-DF2": 4.91}}, "agreement_on_the_sign": {"heaped less flat, for the whole cluster (positive if flat is lower)": "all 3 methods agree", "binding per atom, against lone adatoms": "all 3 methods agree"}, "reacted_over_the_lowest_intact_in_r²SCAN+rVV10_eV": -4.13, "structures_in_r²SCAN+rVV10": {"surface_cell_ang": [[12.86, 0.0], [-2.05, 12.69]], "flat": {"shape": "three-dimensional", "raised_atoms": 0, "distances_between_neighbours_ang": [2.27, 2.27, 2.32, 2.5, 2.54, 2.99, 3.06, 3.54], "each_atom's_nearest_in_the_slab_ang": ["O 2.35, Si 2.47", "O 2.39, O 2.60, O 2.65", "O 2.33, O 2.48", "O 2.34", "Si 3.05, O 3.30, O 3.36, O 3.44"], "heights_over_the_clean_slab's_highest_atom_but_H_ang": [1.5, 0.2, 0.56, 1.27, 1.34], "largest_move_of_a_slab_atom_but_H_ang": 0.97, "bader_charge_e": 1.34, "atoms'_Hirshfeld_moments_muB": [0.1, 0.3, 0.0, 0.3, 0.1], "moment_of_the_cell_muB": 1.0, "highest_filled_and_lowest_empty_level_on_the_mesh_from_the_vacuum_eV": [-3.49, -2.79], "binding_within_the_cluster_lifted_off_and_frozen_eV": 14.72, "binding_of_that_frozen_cluster_to_the_slab_eV": 3.23, "distance_to_its_periodic_image_ang": 8.7, "atoms_from_its_middle_ang": ["Nb -1.18 -1.09 0.53", "Nb 0.97 -1.48 -0.77", "Nb 0.11 1.43 -0.42", "Nb 2.13 0.14 0.29", "Nb -2.03 1.01 0.37"], "nearest_slab_atoms_ang": ["O 0.07 0.10 -2.32", "O 3.64 1.09 -1.23", "O -2.66 -2.09 -1.00", "Si -1.51 -0.94 -1.92", "O 0.20 3.81 -1.14", "O 1.29 -2.88 -2.94", "O 1.92 -3.96 -0.78", "H 3.75 2.03 -1.02", "H -0.57 4.20 -0.71", "H -2.51 -3.03 -1.21", "O 1.11 2.43 -3.04", "H 2.57 -4.00 -0.07", "Si 2.47 -3.82 -2.33", "Si 0.96 0.85 -3.44", "O -1.18 -2.03 -3.19", "O -2.60 0.03 -2.73", "Si 0.20 3.73 -2.80", "O -5.10 1.64 -0.84"]}, "heaped": {"shape": "three-dimensional", "raised_atoms": 1, "distances_between_neighbours_ang": [2.45, 2.49, 2.5, 2.51, 2.57, 2.58, 2.66, 2.85, 2.96], "each_atom's_nearest_in_the_slab_ang": ["O 2.21", "O 2.20", "O 2.43, O 2.74", "Si 4.50", "O 2.44"], "heights_over_the_clean_slab's_highest_atom_but_H_ang": [0.87, 1.5, 0.79, 3.02, 1.31], "largest_move_of_a_slab_atom_but_H_ang": 1.09, "bader_charge_e": 1.14, "atoms'_Hirshfeld_moments_muB": [-0.2, 0.2, 0.1, 0.4, 0.3], "moment_of_the_cell_muB": 1.0, "highest_filled_and_lowest_empty_level_on_the_mesh_from_the_vacuum_eV": [-3.5, -2.66], "binding_within_the_cluster_lifted_off_and_frozen_eV": 16.7, "binding_of_that_frozen_cluster_to_the_slab_eV": 3.03, "distance_to_its_periodic_image_ang": 9.6, "atoms_from_its_middle_ang": ["Nb 1.43 -0.52 -0.63", "Nb -0.54 -1.91 0.00", "Nb -1.37 0.41 -0.71", "Nb -0.26 0.24 1.53", "Nb 0.74 1.78 -0.19"], "nearest_slab_atoms_ang": ["O -1.36 -2.87 -1.81", "O 1.36 -0.70 -2.84", "O -3.65 0.96 -1.36", "O 1.47 3.50 -1.76", "Si -0.13 -1.68 -2.54", "O -1.27 -0.64 -3.24", "H -1.13 -3.80 -1.95", "H -4.28 0.26 -1.14", "H 1.24 4.42 -1.57", "H -3.26 -2.46 -1.35", "O -2.39 2.54 -2.85", "Si -3.69 1.58 -2.90"]}, "reacted": {"shape": "three-dimensional", "distances_between_neighbours_ang": [2.45, 2.5, 2.51, 2.54, 2.63, 2.64, 2.73, 2.73, 2.95], "each_atom's_nearest_in_the_slab_ang": ["H 1.90, O 2.33", "H 1.95, H 2.02", "O 2.05, H 2.08", "H 2.03, O 2.08", "O 2.51, O 2.65, O 2.86"], "heights_over_the_clean_slab's_highest_atom_but_H_ang": [0.96, 2.7, 1.57, 1.54, 0.23], "slab_bonds_parted": {"H–O": 2}, "largest_move_of_a_slab_atom_but_H_ang": 0.39, "bader_charge_e": 2.85, "atoms'_Hirshfeld_moments_muB": [0.3, -0.1, 0.0, 1.0, -0.4], "moment_of_the_cell_muB": 1.0, "highest_filled_and_lowest_empty_level_on_the_mesh_from_the_vacuum_eV": [-3.89, -3.03], "distance_to_its_periodic_image_ang": 8.9, "atoms_from_its_middle_ang": ["Nb 1.94 -0.20 -0.44", "Nb 0.26 0.85 1.30", "Nb 0.04 -1.63 0.17", "Nb -2.05 -0.02 0.14", "Nb -0.18 1.00 -1.17"], "nearest_slab_atoms_ang": ["H 2.18 1.03 0.99", "H -0.98 -0.69 1.73", "O 0.26 -2.81 -1.48", "O -3.46 0.57 -1.27", "O 2.06 -1.03 -2.62", "O -1.80 2.20 -2.66", "O 0.63 2.39 -3.27", "O -0.47 -0.90 -3.29", "H -2.50 -2.72 -1.15", "Si 0.66 -1.96 -2.78", "Si -3.14 1.21 -2.69", "Si -0.82 3.05 -3.65"]}}, "lone_adatom": {"binding_against_the_free_atom_eV": {"r²SCAN+rVV10": 1.04, "PBEsol": 1.04, "rev-vdW-DF2": 1.04}, "in_r²SCAN+rVV10": {"each_atom's_nearest_in_the_slab_ang": ["O 2.27"], "heights_over_the_clean_slab's_highest_atom_but_H_ang": [1.23], "largest_move_of_a_slab_atom_but_H_ang": 0.46, "bader_charge_e": 0.2, "atoms'_Hirshfeld_moments_muB": [4.4], "moment_of_the_cell_muB": 5.0, "highest_filled_and_lowest_empty_level_on_the_mesh_from_the_vacuum_eV": [-3.75, -2.31]}}, "free_atom's_unpaired_electrons": {"r²SCAN+rVV10": 5.0, "PBEsol": 5.0, "rev-vdW-DF2": 5.0, "HSE06+D3(BJ)": 5.0}, "bulk_metal_cohesive_energy_eV": {"r²SCAN+rVV10": 6.76, "PBEsol": 7.7, "rev-vdW-DF2": 7.34}, "clean_slab_in_r²SCAN+rVV10": {"band_edges_from_the_vacuum_on_a_2x2_mesh_through_Gamma_eV": [-8.31, -1.59]}, "other_runs": "Those of the lone adatom, the clean slab and the other references are in this pair's record of two atoms, and each smaller cluster's in its own.", "notes_on_the_results": {"doubts": ["Under the flat cluster of 4, a slab atom over 4.5 Å away moved by 1.0 Å, so its energy may include a change of the surface itself.", "Under the flat cluster, a slab atom over 4.5 Å away moved by 1.6 Å, so its energy may include a change of the surface itself.", "Under the heaped cluster, a slab atom over 4.5 Å away moved by 1.6 Å, so its energy may include a change of the surface itself.", "With 1, 2, 3, 4 and 5 Nb a reacted structure lies lower in r²SCAN+rVV10, so the intact ones that the energies use are only metastable.", "The program questioned the state or energy of the flat cluster of 4 in r²SCAN+rVV10 (reoriented_spins), the free atom in PBEsol (fractionally_occupied_shell) and the free atom in rev-vdW-DF2 (fractionally_occupied_shell)."]}, "run_times": ["relaxations with a learned potential, and not DFT, 5 runs (117 atoms): 1 to 43 s each on one shared H100.", "search for a cluster's structures on the learned potential PET-MAD-S v1.6.0 (117 atoms): 2,103 s on 8 vCPUs (AMD EPYC).", "search for a cluster's structures on the learned potential PET-OMat-S v1.0.0 (117 atoms): 1,463 s on 8 vCPUs (AMD EPYC).", "r²SCAN+rVV10 points of a first look at a cluster, in the DFT code, 10 runs (117 atoms): 251 to 1,299 s each on 8 vCPUs (AMD EPYC, AMD EPYC 9755, Intel Xeon).", "r²SCAN+rVV10 points of a first look at a cluster (first steps chosen on PET-MAD-S v1.6.0, corrected to them), in the DFT code, 6 runs (117 atoms): 297 to 1,117 s each on 8 vCPUs (AMD EPYC, AMD EPYC 9755, Intel Xeon).", "r²SCAN+rVV10 points of a first look at a cluster (first steps chosen on PET-OMat-S v1.0.0, corrected to them), in the DFT code, 5 runs (117 atoms): 291 to 559 s each on 8 vCPUs (AMD EPYC, AMD EPYC 9755).", "r²SCAN+rVV10 points that relax a cluster (first steps chosen on PET-MAD-S v1.6.0, corrected to them), in the DFT code, 3 runs (117 atoms): 452 to 817 s each on 8 vCPUs (Intel Xeon).", "r²SCAN+rVV10 points that relax a cluster (first steps chosen on PET-OMat-S v1.0.0, corrected to them), in the DFT code, 3 runs (117 atoms): 483 to 1,861 s each on 8 vCPUs (AMD EPYC, Intel Xeon).", "r²SCAN+rVV10 points that relax a cluster, in the DFT code, 3 runs (117 atoms): 771 to 1,293 s each on 8 vCPUs (AMD EPYC, Intel Xeon).", "r²SCAN+rVV10 points that relax a cluster, with the search for lower states (first steps chosen on PET-MAD-S v1.6.0, corrected to them), in the DFT code, 2 runs (117 atoms): 730 to 2,218 s each on 16 vCPUs (AMD EPYC, Intel Xeon).", "r²SCAN+rVV10 points that relax a cluster, with the search for lower states (first steps chosen on PET-OMat-S v1.0.0, corrected to them), in the DFT code (117 atoms): 1,105 s on 16 vCPUs (AMD EPYC).", "r²SCAN+rVV10 points that relax a cluster, with the search for lower states, in the DFT code, 2 runs (117 atoms): 949 to 1,905 s each on 16 vCPUs (AMD EPYC, Intel Xeon).", "PBEsol points that relax a cluster, with the search for lower states (first steps chosen on PET-MAD-S v1.6.0, corrected to them), in the DFT code, 2 runs (117 atoms): 295 to 917 s each on 16 vCPUs (AMD EPYC, Intel Xeon).", "rev-vdW-DF2 points that relax a cluster, with the search for lower states (first steps chosen on PET-MAD-S v1.6.0, corrected to them), in the DFT code, 2 runs (117 atoms): 249 to 1,537 s each on 16 vCPUs (AMD EPYC, Intel Xeon).", "r²SCAN+rVV10 single points of a cluster lifted off its slab, with the search for lower states, in the DFT code, 2 runs (5 atoms): 422 to 594 s each on 8 vCPUs (AMD EPYC 9755)."]}